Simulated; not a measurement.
{"series": "Thermal ALD on Ru(10-11) with O3 and then H2", "what_changes": "the metal's precursor", "about": "These values are gathered from the members' own records, and the series may have further members that aren't given here. A pair of members is compared in the methods that have both. The methods disagree on it if two put it in opposite orders, each by more than any stated margin, and it's otherwise too close to tell if one is within that margin. Signs are counted likewise. A percentage is null where the mean size is within the margin. Agreement between methods doesn't show that they're right.", "quantities": [{"quantity": "the lowest temperature at which the film grows, limited or not, in K", "methods_and_checks": ["Our own mean-field simulations of thermal ALD on one face of the film, every 25 °C from 50 to 650 °C, with rate constants from plane-wave DFT: rev-vdW-DF2's structures and vibrations, and each functional's single points. Doses are 10 Pa of the precursor for 2 s and 100 Pa of each co-reactant for 10 s. optB88-vdW is close kin to rev-vdW-DF2, and RPBE has no dispersion, which can give a molecule a false barrier to landing. The model has only the film's own surface and buries free carbon only where a quantity says so, so it can miss the decomposition that ends a real window. It assumes that by-products never return, so that an uphill cycle can run, that a dose of Si or B limits itself, and that just one layer of a compound film can react in a cycle, and mixes freely. It also assumes that H and a co-reactant's own species don't crowd the precursor's, though in DFT's layers they do. Many windows rest on that, so a note gives rev-vdW-DF2's value with shared crowding where it differs. Each cycle has its own list of steps, whose choice can change a carbon-bearing precursor's growth hundreds of times, and decide whether there is any. A full layer can jam, since a step's products need their whole size in it, which can give a false lack of growth. Growth counts as the film's where it's near its composition, the precursor doesn't go on depositing with its residues, and no one foreign solid stays favoured, with over one atom a nm² of its foreign elements on the face, through all the doses (in unlimited growth, the precursor's) of the last cycle, or of most of the last ones where they swing. One usually is after some dose, so a real film may be impure. Growth doesn't count as self-limited where a longer dose of the precursor, or of a co-reactant with Al or Zn, was found to raise the deposit steeply, to several layers. All four functionals put every checked deposition from a halide, a carbonyl or RuO4 too far uphill, by about half of its enthalpy's mean size, so a lack of growth, or etching, may be false even where they agree. This model missed our pass mark against published processes (70% of each outcome right, and temperatures within 50 K, better than guessing their median and 75% in order). So did an earlier version, whose cases guided its changes. It ran at its own doses, on flat faces, and is fitted to no case, but wasn't built blind to any. Growth counted, self-limited or not, at any temperature that the paper tried, unless one foreign solid stayed favoured. The figures are rev-vdW-DF2's. Its new cases are too few for a pass. Of 6 processes that grew the metal, it grew it in 3, but all of those are just old cases with one more dose. In 6 that grew an oxide or a nitride, it grew no metal, but nothing else either. For 7 precursors, its temperatures of decomposition were a mean 219 K from the published ones (42% of the absolute temperature; +162 K with its sign), or 120 K (23%; +40 K) if their carbon can become graphite, against 85 K for guessing their median. Many of the published ones are only upper bounds, and one is disputed. On the old cases, which are no test of the changes, it grew the metal in 19 of the 24 that did (RPBE in 4, and rev-vdW-DF2 in 2 if every adsorbate crowds every other), and wrongly in 3 of the 11 that didn't. It was off by 78 K (16%; +58 K) in 18 lowest reported temperatures of growth, against 47 K for guessing, and by 267 K (50%; +255 K) in 8 of decomposition, or 126 K (24%; +37 K) with graphite, against 86 K. Temperatures outside 50 to 650 °C count as those ends, and without graphite 9 of the 15 precursors didn't decompose below 650 °C. Most of the processes that grew the metal burn the ligands of Ru, Rh or Ir, and none confirms the model's growth from a chloride, or of a silicide or an aluminide. The model also missed our pass mark on published processes for Co, Cu, Ni, Pt, W and four nitrides, with no silicide or aluminide among them. They were listed beforehand, but the model was then changed after runs on closely related cycles, and a few weren't calculated. In rev-vdW-DF2 it grew the metal in 13 of 15 that did (7 if every adsorbate crowds every other, and 4 in RPBE), though two of those were only a Cu precursor's own decomposition. The count stayed at 13 until more of nitrogen's steps were added, which made it 14, but that came after these results had been seen, so the gain is no test. It grew the metal in just 2 of 12 more that had been set aside as poorer tests. It grew a conducting nitride in 2 of 10 that did, and only from 450 °C. Of 28 that gave an oxide, another nitride or nothing, it wrongly grew the conductor in 11 (4 with that crowding), and nothing in 14. With O₂ or O₃ as the only co-reactant, all 12 processes of Co, Cu, Ni and W really gave oxides, but it gave the metal in 7. It was off by a mean 122 K (23% of the absolute temperature; +89 K with its sign) in 11 lowest reported temperatures of growth, most of all on the nitrides, against 79 K for guessing their median. In 11 temperatures of decomposition, many only bounds and none on Cu or Ni, it was off by 264 K (51%; +264 K), or 135 K (26%; +84 K) with graphite, against 66 K. Those figures count as 650 °C the 2 that didn't grow below that, and the 7 that didn't decompose (1 with graphite)."], "members": [{"member": "Ru(C2H5)Cp(CO)2", "note": "With shared crowding, 748 K. The model keeps such atoms on top, for another dose to remove, so a real film may be less pure, or that solid. The precursor's carbon has no sink in the model's main runs, so any that stays shuts the face, and limits the growth by assumption. A lack of deposition by the precursor alone, or a window's upper end, is therefore no sign that it's stable. Only bare C atoms and chains become graphite, so any other fragments can jam the face, and delay that by over 100 K. RuO3 leaves as fast as its vapour pressure in the model allows at 650 °C in r²SCAN+rVV10. That rate is an upper bound, and the pressure can be several powers of ten off, so any etching, onset or end of growth there is unsure. Near or below the simulated amounts of O*, DFT's layers rebuild the face or react, so their saturation is unsure, and a real face may go on reacting.", "rev-vdW-DF2": 448.0, "r²SCAN+rVV10": 448.0, "optB88-vdW": 448.0, "RPBE": 448.0}, {"member": "Ru(C6H6)(chd)", "note": "None up to 923 K in RPBE. With shared crowding, 748 K. The cycles already deposit from 373 K in r²SCAN+rVV10 (solid C), and only the favouring of that solid keeps this from counting. How much of it would form wasn't calculated. The model keeps such atoms on top, for another dose to remove, so a real film may be less pure, or that solid. The precursor's carbon has no sink in the model's main runs, so any that stays shuts the face, and limits the growth by assumption. A lack of deposition by the precursor alone, or a window's upper end, is therefore no sign that it's stable. Only bare C atoms and chains become graphite, so any other fragments can jam the face, and delay that by over 100 K. RuO3 leaves as fast as its vapour pressure in the model allows at 650 °C in r²SCAN+rVV10. That rate is an upper bound, and the pressure can be several powers of ten off, so any etching, onset or end of growth there is unsure. Only thresholds tell the two apart, so it may still rise in step with the dose. Near or below the simulated amounts of O*, DFT's layers rebuild the face or react, so their saturation is unsure, and a real face may go on reacting.", "rev-vdW-DF2": 373.0, "r²SCAN+rVV10": 398.0, "optB88-vdW": 373.0}, {"member": "Ru(CH2CHCHCH2)(PhEt)", "note": "Perhaps lower in r²SCAN+rVV10 and optB88-vdW. With shared crowding, 523 K. The model keeps such atoms on top, for another dose to remove, so a real film may be less pure, or that solid. As the precursor lands, a ligand already lets go of much of its hold on the metal, so its binding includes that, and its first barriers aren't those of the whole molecule. Whether a search finds such a form is partly chance, and can make similar precursors' binding differ by over 2 eV. The precursor's carbon has no sink in the model's main runs, so any that stays shuts the face, and limits the growth by assumption. A lack of deposition by the precursor alone, or a window's upper end, is therefore no sign that it's stable. In the other limit, if its carbon can also become graphite with no barrier, which may be too easy, the precursor alone first goes on depositing at 400 °C in rev-vdW-DF2. Only bare C atoms and chains become graphite, so any other fragments can jam the face, and delay that by over 100 K. RuO3 leaves as fast as its vapour pressure in the model allows at 650 °C in r²SCAN+rVV10. That rate is an upper bound, and the pressure can be several powers of ten off, so any etching, onset or end of growth there is unsure. At 50 to 75 °C in rev-vdW-DF2; 75 and 125 to 175 °C in RPBE the cycles don't settle, but swing, and their mean is given. Such swings need the model's uniform layer, and may not be real. Near or below the simulated amounts of O*, DFT's layers rebuild the face or react, so their saturation is unsure, and a real face may go on reacting.", "rev-vdW-DF2": 398.0, "RPBE": 348.0}, {"member": "Ru(EtCp)(dmpd)", "note": "None up to 923 K in RPBE. The model keeps such atoms on top, for another dose to remove, so a real film may be less pure, or that solid. The precursor's carbon has no sink in the model's main runs, so any that stays shuts the face, and limits the growth by assumption. A lack of deposition by the precursor alone, or a window's upper end, is therefore no sign that it's stable. Only bare C atoms and chains become graphite, so any other fragments can jam the face, and delay that by over 100 K. RuO3 leaves as fast as its vapour pressure in the model allows at 650 °C in r²SCAN+rVV10. That rate is an upper bound, and the pressure can be several powers of ten off, so any etching, onset or end of growth there is unsure. Near or below the simulated amounts of O*, DFT's layers rebuild the face or react, so their saturation is unsure, and a real face may go on reacting.", "rev-vdW-DF2": 448.0, "r²SCAN+rVV10": 473.0, "optB88-vdW": 473.0}, {"member": "Ru(EtCp)2", "note": "None up to 923 K in RPBE. The model keeps such atoms on top, for another dose to remove, so a real film may be less pure, or that solid. The precursor's carbon has no sink in the model's main runs, so any that stays shuts the face, and limits the growth by assumption. A lack of deposition by the precursor alone, or a window's upper end, is therefore no sign that it's stable. Only bare C atoms and chains become graphite, so any other fragments can jam the face, and delay that by over 100 K. RuO3 leaves as fast as its vapour pressure in the model allows at 650 °C in r²SCAN+rVV10. That rate is an upper bound, and the pressure can be several powers of ten off, so any etching, onset or end of growth there is unsure. Near or below the simulated amounts of O*, DFT's layers rebuild the face or react, so their saturation is unsure, and a real face may go on reacting.", "rev-vdW-DF2": 448.0, "r²SCAN+rVV10": 473.0, "optB88-vdW": 473.0}, {"member": "Ru(Me-amd)2(CO)2", "note": "None up to 923 K in RPBE. With shared crowding, 523 K. The cycles already deposit from 373 K in rev-vdW-DF2 (solid C) and 398 K in r²SCAN+rVV10 (solid C), and only the favouring of that solid keeps this from counting. How much of it would form wasn't calculated. The model keeps such atoms on top, for another dose to remove, so a real film may be less pure, or that solid. As the precursor lands, a ligand already lets go of much of its hold on the metal, so its binding includes that, and its first barriers aren't those of the whole molecule. Whether a search finds such a form is partly chance, and can make similar precursors' binding differ by over 2 eV. The precursor's carbon has no sink in the model's main runs, so any that stays shuts the face, and limits the growth by assumption. A lack of deposition by the precursor alone, or a window's upper end, is therefore no sign that it's stable. In the other limit, if its carbon can also become graphite with no barrier, which may be too easy, the precursor alone first goes on depositing at 125 °C in rev-vdW-DF2. Only bare C atoms and chains become graphite, so any other fragments can jam the face, and delay that by over 100 K. RuO3 leaves as fast as its vapour pressure in the model allows at 650 °C in r²SCAN+rVV10. That rate is an upper bound, and the pressure can be several powers of ten off, so any etching, onset or end of growth there is unsure. Near or below the simulated amounts of O*, DFT's layers rebuild the face or react, so their saturation is unsure, and a real face may go on reacting.", "rev-vdW-DF2": 398.0, "r²SCAN+rVV10": 423.0, "optB88-vdW": 373.0}, {"member": "Ru(PhEt)(chd)", "note": "None up to 923 K in RPBE. Perhaps lower in optB88-vdW. The model keeps such atoms on top, for another dose to remove, so a real film may be less pure, or that solid. The precursor's carbon has no sink in the model's main runs, so any that stays shuts the face, and limits the growth by assumption. A lack of deposition by the precursor alone, or a window's upper end, is therefore no sign that it's stable. Only bare C atoms and chains become graphite, so any other fragments can jam the face, and delay that by over 100 K. RuO3 leaves as fast as its vapour pressure in the model allows at 650 °C in r²SCAN+rVV10. That rate is an upper bound, and the pressure can be several powers of ten off, so any etching, onset or end of growth there is unsure. Growth counts as self-limited at 75 to 150 and 400 to 475 °C in optB88-vdW, but may not be saturated, since at up to 100 K less the deposit rises steeply with a longer dose. Near or below the simulated amounts of O*, DFT's layers rebuild the face or react, so their saturation is unsure, and a real face may go on reacting.", "rev-vdW-DF2": 398.0, "r²SCAN+rVV10": 423.0}, {"member": "Ru(acac)2(CO)2", "note": "None up to 923 K in RPBE. Perhaps lower in rev-vdW-DF2 and optB88-vdW. With shared crowding, 648 K. The model keeps such atoms on top, for another dose to remove, so a real film may be less pure, or that solid. As the precursor lands, a ligand already lets go of much of its hold on the metal, so its binding includes that, and its first barriers aren't those of the whole molecule. Whether a search finds such a form is partly chance, and can make similar precursors' binding differ by over 2 eV. The precursor's carbon has no sink in the model's main runs, so any that stays shuts the face, and limits the growth by assumption. A lack of deposition by the precursor alone, or a window's upper end, is therefore no sign that it's stable. In the other limit, if its carbon can also become graphite with no barrier, which may be too easy, the precursor alone first goes on depositing at 150 °C in rev-vdW-DF2. Only bare C atoms and chains become graphite, so any other fragments can jam the face, and delay that by over 100 K. RuO3 leaves as fast as its vapour pressure in the model allows at 650 °C in r²SCAN+rVV10. That rate is an upper bound, and the pressure can be several powers of ten off, so any etching, onset or end of growth there is unsure. Near or below the simulated amounts of O*, DFT's layers rebuild the face or react, so their saturation is unsure, and a real face may go on reacting.", "r²SCAN+rVV10": 348.0}, {"member": "Ru(acac)3", "note": "With shared crowding, 648 K. The model keeps such atoms on top, for another dose to remove, so a real film may be less pure, or that solid. As the precursor lands, a ligand already lets go of much of its hold on the metal, so its binding includes that, and its first barriers aren't those of the whole molecule. Whether a search finds such a form is partly chance, and can make similar precursors' binding differ by over 2 eV. The precursor's carbon has no sink in the model's main runs, so any that stays shuts the face, and limits the growth by assumption. A lack of deposition by the precursor alone, or a window's upper end, is therefore no sign that it's stable. In the other limit, if its carbon can also become graphite with no barrier, which may be too easy, the precursor alone first goes on depositing at 175 °C in rev-vdW-DF2. Only bare C atoms and chains become graphite, so any other fragments can jam the face, and delay that by over 100 K. RuO3 leaves as fast as its vapour pressure in the model allows at 650 °C in r²SCAN+rVV10. That rate is an upper bound, and the pressure can be several powers of ten off, so any etching, onset or end of growth there is unsure. Near or below the simulated amounts of O*, DFT's layers rebuild the face or react, so their saturation is unsure, and a real face may go on reacting.", "rev-vdW-DF2": 423.0, "r²SCAN+rVV10": 448.0, "optB88-vdW": 423.0, "RPBE": 398.0}, {"member": "Ru(chd)(CO)3", "note": "Perhaps lower in rev-vdW-DF2, optB88-vdW and RPBE. With shared crowding, none. At 75 °C rev-vdW-DF2 favours solid RuO2 after O3, by 0.89 eV an atom. The model keeps such atoms on top, for another dose to remove, so a real film may be less pure, or that solid. As the precursor lands, a ligand already lets go of much of its hold on the metal, so its binding includes that, and its first barriers aren't those of the whole molecule. Whether a search finds such a form is partly chance, and can make similar precursors' binding differ by over 2 eV. The precursor's carbon has no sink in the model's main runs, so any that stays shuts the face, and limits the growth by assumption. A lack of deposition by the precursor alone, or a window's upper end, is therefore no sign that it's stable. In the other limit, if its carbon can also become graphite with no barrier, which may be too easy, the precursor alone first goes on depositing at 75 °C in rev-vdW-DF2. Only bare C atoms and chains become graphite, so any other fragments can jam the face, and delay that by over 100 K. RuO3 leaves as fast as its vapour pressure in the model allows at 650 °C in r²SCAN+rVV10. That rate is an upper bound, and the pressure can be several powers of ten off, so any etching, onset or end of growth there is unsure. Near or below the simulated amounts of O*, DFT's layers rebuild the face or react, so their saturation is unsure, and a real face may go on reacting.", "r²SCAN+rVV10": 348.0}, {"member": "Ru(cymene)(chd)", "note": "None up to 923 K in RPBE. With shared crowding, 673 K. The model keeps such atoms on top, for another dose to remove, so a real film may be less pure, or that solid. The precursor's carbon has no sink in the model's main runs, so any that stays shuts the face, and limits the growth by assumption. A lack of deposition by the precursor alone, or a window's upper end, is therefore no sign that it's stable. Only bare C atoms and chains become graphite, so any other fragments can jam the face, and delay that by over 100 K. RuO3 leaves as fast as its vapour pressure in the model allows at 650 °C in r²SCAN+rVV10. That rate is an upper bound, and the pressure can be several powers of ten off, so any etching, onset or end of growth there is unsure. Such swings need the model's uniform layer, and may not be real. Near or below the simulated amounts of O*, DFT's layers rebuild the face or react, so their saturation is unsure, and a real face may go on reacting.", "rev-vdW-DF2": 348.0, "r²SCAN+rVV10": 373.0, "optB88-vdW": 373.0}, {"member": "Ru(dmbd)(CO)3", "note": "Perhaps lower in rev-vdW-DF2. With shared crowding, 648 K. The model keeps such atoms on top, for another dose to remove, so a real film may be less pure, or that solid. As the precursor lands, a ligand already lets go of much of its hold on the metal, so its binding includes that, and its first barriers aren't those of the whole molecule. Whether a search finds such a form is partly chance, and can make similar precursors' binding differ by over 2 eV. The precursor's carbon has no sink in the model's main runs, so any that stays shuts the face, and limits the growth by assumption. A lack of deposition by the precursor alone, or a window's upper end, is therefore no sign that it's stable. Only bare C atoms and chains become graphite, so any other fragments can jam the face, and delay that by over 100 K. RuO3 leaves as fast as its vapour pressure in the model allows at 650 °C in r²SCAN+rVV10. That rate is an upper bound, and the pressure can be several powers of ten off, so any etching, onset or end of growth there is unsure. Such swings need the model's uniform layer, and may not be real. Near or below the simulated amounts of O*, DFT's layers rebuild the face or react, so their saturation is unsure, and a real face may go on reacting.", "r²SCAN+rVV10": 348.0, "optB88-vdW": 348.0, "RPBE": 348.0}, {"member": "Ru(dmpd)2", "note": "None up to 923 K in RPBE. With shared crowding, 523 K. The model keeps such atoms on top, for another dose to remove, so a real film may be less pure, or that solid. The precursor's carbon has no sink in the model's main runs, so any that stays shuts the face, and limits the growth by assumption. A lack of deposition by the precursor alone, or a window's upper end, is therefore no sign that it's stable. In the other limit, if its carbon can also become graphite with no barrier, which may be too easy, the precursor alone first goes on depositing at 125 °C in rev-vdW-DF2. Only bare C atoms and chains become graphite, so any other fragments can jam the face, and delay that by over 100 K. RuO3 leaves as fast as its vapour pressure in the model allows at 650 °C in r²SCAN+rVV10. That rate is an upper bound, and the pressure can be several powers of ten off, so any etching, onset or end of growth there is unsure. At 75 °C in rev-vdW-DF2; 100 °C in r²SCAN+rVV10; 100 °C in optB88-vdW the cycles don't settle, but swing, and their mean is given. Such swings need the model's uniform layer, and may not be real. Near or below the simulated amounts of O*, DFT's layers rebuild the face or react, so their saturation is unsure, and a real face may go on reacting.", "rev-vdW-DF2": 348.0, "r²SCAN+rVV10": 373.0, "optB88-vdW": 348.0}, {"member": "Ru(tmm)(CO)3", "note": "Perhaps lower in rev-vdW-DF2 and r²SCAN+rVV10. With shared crowding, 648 K. The model keeps such atoms on top, for another dose to remove, so a real film may be less pure, or that solid. The precursor's carbon has no sink in the model's main runs, so any that stays shuts the face, and limits the growth by assumption. A lack of deposition by the precursor alone, or a window's upper end, is therefore no sign that it's stable. Only bare C atoms and chains become graphite, so any other fragments can jam the face, and delay that by over 100 K. RuO3 leaves as fast as its vapour pressure in the model allows at 650 °C in r²SCAN+rVV10. That rate is an upper bound, and the pressure can be several powers of ten off, so any etching, onset or end of growth there is unsure. Near or below the simulated amounts of O*, DFT's layers rebuild the face or react, so their saturation is unsure, and a real face may go on reacting.", "optB88-vdW": 348.0, "RPBE": 348.0}, {"member": "RuCp2", "note": "None up to 923 K in RPBE. With shared crowding, 748 K. The model keeps such atoms on top, for another dose to remove, so a real film may be less pure, or that solid. The precursor's carbon has no sink in the model's main runs, so any that stays shuts the face, and limits the growth by assumption. A lack of deposition by the precursor alone, or a window's upper end, is therefore no sign that it's stable. Only bare C atoms and chains become graphite, so any other fragments can jam the face, and delay that by over 100 K. RuO3 leaves as fast as its vapour pressure in the model allows at 650 °C in r²SCAN+rVV10. That rate is an upper bound, and the pressure can be several powers of ten off, so any etching, onset or end of growth there is unsure.", "rev-vdW-DF2": 448.0, "r²SCAN+rVV10": 473.0, "optB88-vdW": 448.0}]}, {"quantity": "the lowest temperature at which the precursor by itself goes on depositing its metal, or a carbide, nitride, oxide or phosphide of it, in K", "methods_and_checks": ["Our own mean-field simulations of thermal ALD on one face of the film, every 25 °C from 50 to 650 °C, with rate constants from plane-wave DFT: rev-vdW-DF2's structures and vibrations, and each functional's single points. Doses are 10 Pa of the precursor for 2 s and 100 Pa of each co-reactant for 10 s. optB88-vdW is close kin to rev-vdW-DF2, and RPBE has no dispersion, which can give a molecule a false barrier to landing. The model has only the film's own surface and buries free carbon only where a quantity says so, so it can miss the decomposition that ends a real window. It assumes that by-products never return, so that an uphill cycle can run, that a dose of Si or B limits itself, and that just one layer of a compound film can react in a cycle, and mixes freely. It also assumes that H and a co-reactant's own species don't crowd the precursor's, though in DFT's layers they do. Many windows rest on that, so a note gives rev-vdW-DF2's value with shared crowding where it differs. Each cycle has its own list of steps, whose choice can change a carbon-bearing precursor's growth hundreds of times, and decide whether there is any. A full layer can jam, since a step's products need their whole size in it, which can give a false lack of growth. Growth counts as the film's where it's near its composition, the precursor doesn't go on depositing with its residues, and no one foreign solid stays favoured, with over one atom a nm² of its foreign elements on the face, through all the doses (in unlimited growth, the precursor's) of the last cycle, or of most of the last ones where they swing. One usually is after some dose, so a real film may be impure. Growth doesn't count as self-limited where a longer dose of the precursor, or of a co-reactant with Al or Zn, was found to raise the deposit steeply, to several layers. All four functionals put every checked deposition from a halide, a carbonyl or RuO4 too far uphill, by about half of its enthalpy's mean size, so a lack of growth, or etching, may be false even where they agree. This model missed our pass mark against published processes (70% of each outcome right, and temperatures within 50 K, better than guessing their median and 75% in order). So did an earlier version, whose cases guided its changes. It ran at its own doses, on flat faces, and is fitted to no case, but wasn't built blind to any. Growth counted, self-limited or not, at any temperature that the paper tried, unless one foreign solid stayed favoured. The figures are rev-vdW-DF2's. Its new cases are too few for a pass. Of 6 processes that grew the metal, it grew it in 3, but all of those are just old cases with one more dose. In 6 that grew an oxide or a nitride, it grew no metal, but nothing else either. For 7 precursors, its temperatures of decomposition were a mean 219 K from the published ones (42% of the absolute temperature; +162 K with its sign), or 120 K (23%; +40 K) if their carbon can become graphite, against 85 K for guessing their median. Many of the published ones are only upper bounds, and one is disputed. On the old cases, which are no test of the changes, it grew the metal in 19 of the 24 that did (RPBE in 4, and rev-vdW-DF2 in 2 if every adsorbate crowds every other), and wrongly in 3 of the 11 that didn't. It was off by 78 K (16%; +58 K) in 18 lowest reported temperatures of growth, against 47 K for guessing, and by 267 K (50%; +255 K) in 8 of decomposition, or 126 K (24%; +37 K) with graphite, against 86 K. Temperatures outside 50 to 650 °C count as those ends, and without graphite 9 of the 15 precursors didn't decompose below 650 °C. Most of the processes that grew the metal burn the ligands of Ru, Rh or Ir, and none confirms the model's growth from a chloride, or of a silicide or an aluminide. The model also missed our pass mark on published processes for Co, Cu, Ni, Pt, W and four nitrides, with no silicide or aluminide among them. They were listed beforehand, but the model was then changed after runs on closely related cycles, and a few weren't calculated. In rev-vdW-DF2 it grew the metal in 13 of 15 that did (7 if every adsorbate crowds every other, and 4 in RPBE), though two of those were only a Cu precursor's own decomposition. The count stayed at 13 until more of nitrogen's steps were added, which made it 14, but that came after these results had been seen, so the gain is no test. It grew the metal in just 2 of 12 more that had been set aside as poorer tests. It grew a conducting nitride in 2 of 10 that did, and only from 450 °C. Of 28 that gave an oxide, another nitride or nothing, it wrongly grew the conductor in 11 (4 with that crowding), and nothing in 14. With O₂ or O₃ as the only co-reactant, all 12 processes of Co, Cu, Ni and W really gave oxides, but it gave the metal in 7. It was off by a mean 122 K (23% of the absolute temperature; +89 K with its sign) in 11 lowest reported temperatures of growth, most of all on the nitrides, against 79 K for guessing their median. In 11 temperatures of decomposition, many only bounds and none on Cu or Ni, it was off by 264 K (51%; +264 K), or 135 K (26%; +84 K) with graphite, against 66 K. Those figures count as 650 °C the 2 that didn't grow below that, and the 7 that didn't decompose (1 with graphite)."], "members": [{"member": "Ru(C2H5)Cp(CO)2", "note": "No temperature can be given in rev-vdW-DF2, r²SCAN+rVV10, optB88-vdW and RPBE. The precursor's carbon has no sink in the model's main runs, so any that stays shuts the face, and limits the growth by assumption. A lack of deposition by the precursor alone, or a window's upper end, is therefore no sign that it's stable. Only bare C atoms and chains become graphite, so any other fragments can jam the face, and delay that by over 100 K. Near or below the simulated amounts of O*, DFT's layers rebuild the face or react, so their saturation is unsure, and a real face may go on reacting."}, {"member": "Ru(C6H6)(chd)", "note": "No temperature can be given in rev-vdW-DF2, optB88-vdW and RPBE. The precursor's carbon has no sink in the model's main runs, so any that stays shuts the face, and limits the growth by assumption. A lack of deposition by the precursor alone, or a window's upper end, is therefore no sign that it's stable. Only bare C atoms and chains become graphite, so any other fragments can jam the face, and delay that by over 100 K.", "r²SCAN+rVV10": 348.0}, {"member": "Ru(CH2CHCHCH2)(PhEt)", "note": "No temperature can be given in rev-vdW-DF2, r²SCAN+rVV10, optB88-vdW and RPBE. As the precursor lands, a ligand already lets go of much of its hold on the metal, so its binding includes that, and its first barriers aren't those of the whole molecule. Whether a search finds such a form is partly chance, and can make similar precursors' binding differ by over 2 eV. The precursor's carbon has no sink in the model's main runs, so any that stays shuts the face, and limits the growth by assumption. A lack of deposition by the precursor alone, or a window's upper end, is therefore no sign that it's stable. In the other limit, if its carbon can also become graphite with no barrier, which may be too easy, the precursor alone first goes on depositing at 400 °C in rev-vdW-DF2. Only bare C atoms and chains become graphite, so any other fragments can jam the face, and delay that by over 100 K."}, {"member": "Ru(EtCp)(dmpd)", "note": "No temperature can be given in rev-vdW-DF2, r²SCAN+rVV10, optB88-vdW and RPBE. The precursor's carbon has no sink in the model's main runs, so any that stays shuts the face, and limits the growth by assumption. A lack of deposition by the precursor alone, or a window's upper end, is therefore no sign that it's stable. Only bare C atoms and chains become graphite, so any other fragments can jam the face, and delay that by over 100 K."}, {"member": "Ru(EtCp)2", "note": "No temperature can be given in rev-vdW-DF2, r²SCAN+rVV10, optB88-vdW and RPBE. The precursor's carbon has no sink in the model's main runs, so any that stays shuts the face, and limits the growth by assumption. A lack of deposition by the precursor alone, or a window's upper end, is therefore no sign that it's stable. Only bare C atoms and chains become graphite, so any other fragments can jam the face, and delay that by over 100 K."}, {"member": "Ru(Me-amd)2(CO)2", "note": "No temperature can be given in rev-vdW-DF2, r²SCAN+rVV10, optB88-vdW and RPBE. As the precursor lands, a ligand already lets go of much of its hold on the metal, so its binding includes that, and its first barriers aren't those of the whole molecule. Whether a search finds such a form is partly chance, and can make similar precursors' binding differ by over 2 eV. The precursor's carbon has no sink in the model's main runs, so any that stays shuts the face, and limits the growth by assumption. A lack of deposition by the precursor alone, or a window's upper end, is therefore no sign that it's stable. In the other limit, if its carbon can also become graphite with no barrier, which may be too easy, the precursor alone first goes on depositing at 125 °C in rev-vdW-DF2. Only bare C atoms and chains become graphite, so any other fragments can jam the face, and delay that by over 100 K. Near or below the simulated amounts of O*, DFT's layers rebuild the face or react, so their saturation is unsure, and a real face may go on reacting."}, {"member": "Ru(PhEt)(chd)", "note": "No temperature can be given in rev-vdW-DF2, r²SCAN+rVV10, optB88-vdW and RPBE. The precursor's carbon has no sink in the model's main runs, so any that stays shuts the face, and limits the growth by assumption. A lack of deposition by the precursor alone, or a window's upper end, is therefore no sign that it's stable. Only bare C atoms and chains become graphite, so any other fragments can jam the face, and delay that by over 100 K."}, {"member": "Ru(acac)2(CO)2", "note": "No temperature can be given in rev-vdW-DF2, r²SCAN+rVV10, optB88-vdW and RPBE. As the precursor lands, a ligand already lets go of much of its hold on the metal, so its binding includes that, and its first barriers aren't those of the whole molecule. Whether a search finds such a form is partly chance, and can make similar precursors' binding differ by over 2 eV. The precursor's carbon has no sink in the model's main runs, so any that stays shuts the face, and limits the growth by assumption. A lack of deposition by the precursor alone, or a window's upper end, is therefore no sign that it's stable. In the other limit, if its carbon can also become graphite with no barrier, which may be too easy, the precursor alone first goes on depositing at 150 °C in rev-vdW-DF2. Only bare C atoms and chains become graphite, so any other fragments can jam the face, and delay that by over 100 K. Near or below the simulated amounts of O*, DFT's layers rebuild the face or react, so their saturation is unsure, and a real face may go on reacting."}, {"member": "Ru(acac)3", "note": "No temperature can be given in rev-vdW-DF2, r²SCAN+rVV10, optB88-vdW and RPBE. As the precursor lands, a ligand already lets go of much of its hold on the metal, so its binding includes that, and its first barriers aren't those of the whole molecule. Whether a search finds such a form is partly chance, and can make similar precursors' binding differ by over 2 eV. The precursor's carbon has no sink in the model's main runs, so any that stays shuts the face, and limits the growth by assumption. A lack of deposition by the precursor alone, or a window's upper end, is therefore no sign that it's stable. In the other limit, if its carbon can also become graphite with no barrier, which may be too easy, the precursor alone first goes on depositing at 175 °C in rev-vdW-DF2. Only bare C atoms and chains become graphite, so any other fragments can jam the face, and delay that by over 100 K. Near or below the simulated amounts of O*, DFT's layers rebuild the face or react, so their saturation is unsure, and a real face may go on reacting."}, {"member": "Ru(chd)(CO)3", "note": "Perhaps lower in RPBE. As the precursor lands, a ligand already lets go of much of its hold on the metal, so its binding includes that, and its first barriers aren't those of the whole molecule. Whether a search finds such a form is partly chance, and can make similar precursors' binding differ by over 2 eV. The precursor's carbon has no sink in the model's main runs, so any that stays shuts the face, and limits the growth by assumption. A lack of deposition by the precursor alone, or a window's upper end, is therefore no sign that it's stable. In the other limit, if its carbon can also become graphite with no barrier, which may be too easy, the precursor alone first goes on depositing at 75 °C in rev-vdW-DF2. Only bare C atoms and chains become graphite, so any other fragments can jam the face, and delay that by over 100 K. Near or below the simulated amounts of O*, DFT's layers rebuild the face or react, so their saturation is unsure, and a real face may go on reacting.", "rev-vdW-DF2": 348.0, "r²SCAN+rVV10": 373.0, "optB88-vdW": 348.0}, {"member": "Ru(cymene)(chd)", "note": "No temperature can be given in rev-vdW-DF2, r²SCAN+rVV10, optB88-vdW and RPBE. The precursor's carbon has no sink in the model's main runs, so any that stays shuts the face, and limits the growth by assumption. A lack of deposition by the precursor alone, or a window's upper end, is therefore no sign that it's stable. Only bare C atoms and chains become graphite, so any other fragments can jam the face, and delay that by over 100 K."}, {"member": "Ru(dmbd)(CO)3", "note": "No temperature can be given in rev-vdW-DF2, r²SCAN+rVV10, optB88-vdW and RPBE. As the precursor lands, a ligand already lets go of much of its hold on the metal, so its binding includes that, and its first barriers aren't those of the whole molecule. Whether a search finds such a form is partly chance, and can make similar precursors' binding differ by over 2 eV. The precursor's carbon has no sink in the model's main runs, so any that stays shuts the face, and limits the growth by assumption. A lack of deposition by the precursor alone, or a window's upper end, is therefore no sign that it's stable. Only bare C atoms and chains become graphite, so any other fragments can jam the face, and delay that by over 100 K. Near or below the simulated amounts of O*, DFT's layers rebuild the face or react, so their saturation is unsure, and a real face may go on reacting."}, {"member": "Ru(dmpd)2", "note": "No temperature can be given in rev-vdW-DF2, r²SCAN+rVV10, optB88-vdW and RPBE. The precursor's carbon has no sink in the model's main runs, so any that stays shuts the face, and limits the growth by assumption. A lack of deposition by the precursor alone, or a window's upper end, is therefore no sign that it's stable. In the other limit, if its carbon can also become graphite with no barrier, which may be too easy, the precursor alone first goes on depositing at 125 °C in rev-vdW-DF2. Only bare C atoms and chains become graphite, so any other fragments can jam the face, and delay that by over 100 K."}, {"member": "Ru(tmm)(CO)3", "note": "No temperature can be given in rev-vdW-DF2, r²SCAN+rVV10, optB88-vdW and RPBE. The precursor's carbon has no sink in the model's main runs, so any that stays shuts the face, and limits the growth by assumption. A lack of deposition by the precursor alone, or a window's upper end, is therefore no sign that it's stable. Only bare C atoms and chains become graphite, so any other fragments can jam the face, and delay that by over 100 K. Near or below the simulated amounts of O*, DFT's layers rebuild the face or react, so their saturation is unsure, and a real face may go on reacting."}, {"member": "RuCp2", "note": "No temperature can be given in rev-vdW-DF2, r²SCAN+rVV10, optB88-vdW and RPBE. The precursor's carbon has no sink in the model's main runs, so any that stays shuts the face, and limits the growth by assumption. A lack of deposition by the precursor alone, or a window's upper end, is therefore no sign that it's stable. Only bare C atoms and chains become graphite, so any other fragments can jam the face, and delay that by over 100 K."}]}, {"quantity": "the lowest temperature at which one dose of the precursor by itself leaves a C atom a nm² in broken ligands, in K", "methods_and_checks": ["Our own mean-field simulations of thermal ALD on one face of the film, every 25 °C from 50 to 650 °C, with rate constants from plane-wave DFT: rev-vdW-DF2's structures and vibrations, and each functional's single points. Doses are 10 Pa of the precursor for 2 s and 100 Pa of each co-reactant for 10 s. optB88-vdW is close kin to rev-vdW-DF2, and RPBE has no dispersion, which can give a molecule a false barrier to landing. The model has only the film's own surface and buries free carbon only where a quantity says so, so it can miss the decomposition that ends a real window. It assumes that by-products never return, so that an uphill cycle can run, that a dose of Si or B limits itself, and that just one layer of a compound film can react in a cycle, and mixes freely. It also assumes that H and a co-reactant's own species don't crowd the precursor's, though in DFT's layers they do. Many windows rest on that, so a note gives rev-vdW-DF2's value with shared crowding where it differs. Each cycle has its own list of steps, whose choice can change a carbon-bearing precursor's growth hundreds of times, and decide whether there is any. A full layer can jam, since a step's products need their whole size in it, which can give a false lack of growth. Growth counts as the film's where it's near its composition, the precursor doesn't go on depositing with its residues, and no one foreign solid stays favoured, with over one atom a nm² of its foreign elements on the face, through all the doses (in unlimited growth, the precursor's) of the last cycle, or of most of the last ones where they swing. One usually is after some dose, so a real film may be impure. Growth doesn't count as self-limited where a longer dose of the precursor, or of a co-reactant with Al or Zn, was found to raise the deposit steeply, to several layers. All four functionals put every checked deposition from a halide, a carbonyl or RuO4 too far uphill, by about half of its enthalpy's mean size, so a lack of growth, or etching, may be false even where they agree. This model missed our pass mark against published processes (70% of each outcome right, and temperatures within 50 K, better than guessing their median and 75% in order). So did an earlier version, whose cases guided its changes. It ran at its own doses, on flat faces, and is fitted to no case, but wasn't built blind to any. Growth counted, self-limited or not, at any temperature that the paper tried, unless one foreign solid stayed favoured. The figures are rev-vdW-DF2's. Its new cases are too few for a pass. Of 6 processes that grew the metal, it grew it in 3, but all of those are just old cases with one more dose. In 6 that grew an oxide or a nitride, it grew no metal, but nothing else either. For 7 precursors, its temperatures of decomposition were a mean 219 K from the published ones (42% of the absolute temperature; +162 K with its sign), or 120 K (23%; +40 K) if their carbon can become graphite, against 85 K for guessing their median. Many of the published ones are only upper bounds, and one is disputed. On the old cases, which are no test of the changes, it grew the metal in 19 of the 24 that did (RPBE in 4, and rev-vdW-DF2 in 2 if every adsorbate crowds every other), and wrongly in 3 of the 11 that didn't. It was off by 78 K (16%; +58 K) in 18 lowest reported temperatures of growth, against 47 K for guessing, and by 267 K (50%; +255 K) in 8 of decomposition, or 126 K (24%; +37 K) with graphite, against 86 K. Temperatures outside 50 to 650 °C count as those ends, and without graphite 9 of the 15 precursors didn't decompose below 650 °C. Most of the processes that grew the metal burn the ligands of Ru, Rh or Ir, and none confirms the model's growth from a chloride, or of a silicide or an aluminide. The model also missed our pass mark on published processes for Co, Cu, Ni, Pt, W and four nitrides, with no silicide or aluminide among them. They were listed beforehand, but the model was then changed after runs on closely related cycles, and a few weren't calculated. In rev-vdW-DF2 it grew the metal in 13 of 15 that did (7 if every adsorbate crowds every other, and 4 in RPBE), though two of those were only a Cu precursor's own decomposition. The count stayed at 13 until more of nitrogen's steps were added, which made it 14, but that came after these results had been seen, so the gain is no test. It grew the metal in just 2 of 12 more that had been set aside as poorer tests. It grew a conducting nitride in 2 of 10 that did, and only from 450 °C. Of 28 that gave an oxide, another nitride or nothing, it wrongly grew the conductor in 11 (4 with that crowding), and nothing in 14. With O₂ or O₃ as the only co-reactant, all 12 processes of Co, Cu, Ni and W really gave oxides, but it gave the metal in 7. It was off by a mean 122 K (23% of the absolute temperature; +89 K with its sign) in 11 lowest reported temperatures of growth, most of all on the nitrides, against 79 K for guessing their median. In 11 temperatures of decomposition, many only bounds and none on Cu or Ni, it was off by 264 K (51%; +264 K), or 135 K (26%; +84 K) with graphite, against 66 K. Those figures count as 650 °C the 2 that didn't grow below that, and the 7 that didn't decompose (1 with graphite)."], "members": [{"member": "Ru(C2H5)Cp(CO)2", "note": "Perhaps lower in rev-vdW-DF2, r²SCAN+rVV10, optB88-vdW and RPBE. The precursor's carbon has no sink in the model's main runs, so any that stays shuts the face, and limits the growth by assumption. A lack of deposition by the precursor alone, or a window's upper end, is therefore no sign that it's stable. Only bare C atoms and chains become graphite, so any other fragments can jam the face, and delay that by over 100 K. Near or below the simulated amounts of O*, DFT's layers rebuild the face or react, so their saturation is unsure, and a real face may go on reacting."}, {"member": "Ru(C6H6)(chd)", "note": "None up to 923 K in RPBE. Perhaps lower in rev-vdW-DF2, r²SCAN+rVV10 and optB88-vdW. The precursor's carbon has no sink in the model's main runs, so any that stays shuts the face, and limits the growth by assumption. A lack of deposition by the precursor alone, or a window's upper end, is therefore no sign that it's stable. Only bare C atoms and chains become graphite, so any other fragments can jam the face, and delay that by over 100 K."}, {"member": "Ru(CH2CHCHCH2)(PhEt)", "note": "Perhaps lower in rev-vdW-DF2, r²SCAN+rVV10, optB88-vdW and RPBE. As the precursor lands, a ligand already lets go of much of its hold on the metal, so its binding includes that, and its first barriers aren't those of the whole molecule. Whether a search finds such a form is partly chance, and can make similar precursors' binding differ by over 2 eV. The precursor's carbon has no sink in the model's main runs, so any that stays shuts the face, and limits the growth by assumption. A lack of deposition by the precursor alone, or a window's upper end, is therefore no sign that it's stable. In the other limit, if its carbon can also become graphite with no barrier, which may be too easy, the precursor alone first goes on depositing at 400 °C in rev-vdW-DF2. Only bare C atoms and chains become graphite, so any other fragments can jam the face, and delay that by over 100 K."}, {"member": "Ru(EtCp)(dmpd)", "note": "None up to 923 K in RPBE. Perhaps lower in rev-vdW-DF2, r²SCAN+rVV10 and optB88-vdW. The precursor's carbon has no sink in the model's main runs, so any that stays shuts the face, and limits the growth by assumption. A lack of deposition by the precursor alone, or a window's upper end, is therefore no sign that it's stable. Only bare C atoms and chains become graphite, so any other fragments can jam the face, and delay that by over 100 K."}, {"member": "Ru(EtCp)2", "note": "None up to 923 K in RPBE. Perhaps lower in rev-vdW-DF2, r²SCAN+rVV10 and optB88-vdW. The precursor's carbon has no sink in the model's main runs, so any that stays shuts the face, and limits the growth by assumption. A lack of deposition by the precursor alone, or a window's upper end, is therefore no sign that it's stable. Only bare C atoms and chains become graphite, so any other fragments can jam the face, and delay that by over 100 K."}, {"member": "Ru(Me-amd)2(CO)2", "note": "Perhaps lower in rev-vdW-DF2, r²SCAN+rVV10, optB88-vdW and RPBE. As the precursor lands, a ligand already lets go of much of its hold on the metal, so its binding includes that, and its first barriers aren't those of the whole molecule. Whether a search finds such a form is partly chance, and can make similar precursors' binding differ by over 2 eV. The precursor's carbon has no sink in the model's main runs, so any that stays shuts the face, and limits the growth by assumption. A lack of deposition by the precursor alone, or a window's upper end, is therefore no sign that it's stable. In the other limit, if its carbon can also become graphite with no barrier, which may be too easy, the precursor alone first goes on depositing at 125 °C in rev-vdW-DF2. Only bare C atoms and chains become graphite, so any other fragments can jam the face, and delay that by over 100 K. Near or below the simulated amounts of O*, DFT's layers rebuild the face or react, so their saturation is unsure, and a real face may go on reacting."}, {"member": "Ru(PhEt)(chd)", "note": "None up to 923 K in RPBE. Perhaps lower in rev-vdW-DF2, r²SCAN+rVV10 and optB88-vdW. The precursor's carbon has no sink in the model's main runs, so any that stays shuts the face, and limits the growth by assumption. A lack of deposition by the precursor alone, or a window's upper end, is therefore no sign that it's stable. Only bare C atoms and chains become graphite, so any other fragments can jam the face, and delay that by over 100 K."}, {"member": "Ru(acac)2(CO)2", "note": "Perhaps lower in rev-vdW-DF2, r²SCAN+rVV10, optB88-vdW and RPBE. As the precursor lands, a ligand already lets go of much of its hold on the metal, so its binding includes that, and its first barriers aren't those of the whole molecule. Whether a search finds such a form is partly chance, and can make similar precursors' binding differ by over 2 eV. The precursor's carbon has no sink in the model's main runs, so any that stays shuts the face, and limits the growth by assumption. A lack of deposition by the precursor alone, or a window's upper end, is therefore no sign that it's stable. In the other limit, if its carbon can also become graphite with no barrier, which may be too easy, the precursor alone first goes on depositing at 150 °C in rev-vdW-DF2. Only bare C atoms and chains become graphite, so any other fragments can jam the face, and delay that by over 100 K. Near or below the simulated amounts of O*, DFT's layers rebuild the face or react, so their saturation is unsure, and a real face may go on reacting."}, {"member": "Ru(acac)3", "note": "Perhaps lower in rev-vdW-DF2, r²SCAN+rVV10, optB88-vdW and RPBE. As the precursor lands, a ligand already lets go of much of its hold on the metal, so its binding includes that, and its first barriers aren't those of the whole molecule. Whether a search finds such a form is partly chance, and can make similar precursors' binding differ by over 2 eV. The precursor's carbon has no sink in the model's main runs, so any that stays shuts the face, and limits the growth by assumption. A lack of deposition by the precursor alone, or a window's upper end, is therefore no sign that it's stable. In the other limit, if its carbon can also become graphite with no barrier, which may be too easy, the precursor alone first goes on depositing at 175 °C in rev-vdW-DF2. Only bare C atoms and chains become graphite, so any other fragments can jam the face, and delay that by over 100 K. Near or below the simulated amounts of O*, DFT's layers rebuild the face or react, so their saturation is unsure, and a real face may go on reacting."}, {"member": "Ru(chd)(CO)3", "note": "As the precursor lands, a ligand already lets go of much of its hold on the metal, so its binding includes that, and its first barriers aren't those of the whole molecule. Whether a search finds such a form is partly chance, and can make similar precursors' binding differ by over 2 eV. The precursor's carbon has no sink in the model's main runs, so any that stays shuts the face, and limits the growth by assumption. A lack of deposition by the precursor alone, or a window's upper end, is therefore no sign that it's stable. In the other limit, if its carbon can also become graphite with no barrier, which may be too easy, the precursor alone first goes on depositing at 75 °C in rev-vdW-DF2. Only bare C atoms and chains become graphite, so any other fragments can jam the face, and delay that by over 100 K. Near or below the simulated amounts of O*, DFT's layers rebuild the face or react, so their saturation is unsure, and a real face may go on reacting.", "r²SCAN+rVV10": 623.0, "optB88-vdW": 623.0, "RPBE": 548.0}, {"member": "Ru(cymene)(chd)", "note": "None up to 923 K in RPBE. Perhaps lower in rev-vdW-DF2, r²SCAN+rVV10 and optB88-vdW. The precursor's carbon has no sink in the model's main runs, so any that stays shuts the face, and limits the growth by assumption. A lack of deposition by the precursor alone, or a window's upper end, is therefore no sign that it's stable. Only bare C atoms and chains become graphite, so any other fragments can jam the face, and delay that by over 100 K."}, {"member": "Ru(dmbd)(CO)3", "note": "Perhaps lower in rev-vdW-DF2, r²SCAN+rVV10, optB88-vdW and RPBE. As the precursor lands, a ligand already lets go of much of its hold on the metal, so its binding includes that, and its first barriers aren't those of the whole molecule. Whether a search finds such a form is partly chance, and can make similar precursors' binding differ by over 2 eV. The precursor's carbon has no sink in the model's main runs, so any that stays shuts the face, and limits the growth by assumption. A lack of deposition by the precursor alone, or a window's upper end, is therefore no sign that it's stable. Only bare C atoms and chains become graphite, so any other fragments can jam the face, and delay that by over 100 K. Near or below the simulated amounts of O*, DFT's layers rebuild the face or react, so their saturation is unsure, and a real face may go on reacting."}, {"member": "Ru(dmpd)2", "note": "None up to 923 K in RPBE. Perhaps lower in rev-vdW-DF2, r²SCAN+rVV10 and optB88-vdW. The precursor's carbon has no sink in the model's main runs, so any that stays shuts the face, and limits the growth by assumption. A lack of deposition by the precursor alone, or a window's upper end, is therefore no sign that it's stable. In the other limit, if its carbon can also become graphite with no barrier, which may be too easy, the precursor alone first goes on depositing at 125 °C in rev-vdW-DF2. Only bare C atoms and chains become graphite, so any other fragments can jam the face, and delay that by over 100 K."}, {"member": "Ru(tmm)(CO)3", "note": "Perhaps lower in rev-vdW-DF2, r²SCAN+rVV10, optB88-vdW and RPBE. The precursor's carbon has no sink in the model's main runs, so any that stays shuts the face, and limits the growth by assumption. A lack of deposition by the precursor alone, or a window's upper end, is therefore no sign that it's stable. Only bare C atoms and chains become graphite, so any other fragments can jam the face, and delay that by over 100 K. Near or below the simulated amounts of O*, DFT's layers rebuild the face or react, so their saturation is unsure, and a real face may go on reacting."}, {"member": "RuCp2", "note": "None up to 923 K in RPBE. Perhaps lower in rev-vdW-DF2, r²SCAN+rVV10 and optB88-vdW. The precursor's carbon has no sink in the model's main runs, so any that stays shuts the face, and limits the growth by assumption. A lack of deposition by the precursor alone, or a window's upper end, is therefore no sign that it's stable. Only bare C atoms and chains become graphite, so any other fragments can jam the face, and delay that by over 100 K."}]}, {"quantity": "the lowest temperature at which the precursor by itself goes on depositing if its carbon can also become graphite with no barrier, in K", "methods_and_checks": ["Our own mean-field simulations of thermal ALD on one face of the film, every 25 °C from 50 to 650 °C, with rate constants from plane-wave DFT: rev-vdW-DF2's structures and vibrations, and each functional's single points. Doses are 10 Pa of the precursor for 2 s and 100 Pa of each co-reactant for 10 s. optB88-vdW is close kin to rev-vdW-DF2, and RPBE has no dispersion, which can give a molecule a false barrier to landing. The model has only the film's own surface and buries free carbon only where a quantity says so, so it can miss the decomposition that ends a real window. It assumes that by-products never return, so that an uphill cycle can run, that a dose of Si or B limits itself, and that just one layer of a compound film can react in a cycle, and mixes freely. It also assumes that H and a co-reactant's own species don't crowd the precursor's, though in DFT's layers they do. Many windows rest on that, so a note gives rev-vdW-DF2's value with shared crowding where it differs. Each cycle has its own list of steps, whose choice can change a carbon-bearing precursor's growth hundreds of times, and decide whether there is any. A full layer can jam, since a step's products need their whole size in it, which can give a false lack of growth. Growth counts as the film's where it's near its composition, the precursor doesn't go on depositing with its residues, and no one foreign solid stays favoured, with over one atom a nm² of its foreign elements on the face, through all the doses (in unlimited growth, the precursor's) of the last cycle, or of most of the last ones where they swing. One usually is after some dose, so a real film may be impure. Growth doesn't count as self-limited where a longer dose of the precursor, or of a co-reactant with Al or Zn, was found to raise the deposit steeply, to several layers. All four functionals put every checked deposition from a halide, a carbonyl or RuO4 too far uphill, by about half of its enthalpy's mean size, so a lack of growth, or etching, may be false even where they agree. This model missed our pass mark against published processes (70% of each outcome right, and temperatures within 50 K, better than guessing their median and 75% in order). So did an earlier version, whose cases guided its changes. It ran at its own doses, on flat faces, and is fitted to no case, but wasn't built blind to any. Growth counted, self-limited or not, at any temperature that the paper tried, unless one foreign solid stayed favoured. The figures are rev-vdW-DF2's. Its new cases are too few for a pass. Of 6 processes that grew the metal, it grew it in 3, but all of those are just old cases with one more dose. In 6 that grew an oxide or a nitride, it grew no metal, but nothing else either. For 7 precursors, its temperatures of decomposition were a mean 219 K from the published ones (42% of the absolute temperature; +162 K with its sign), or 120 K (23%; +40 K) if their carbon can become graphite, against 85 K for guessing their median. Many of the published ones are only upper bounds, and one is disputed. On the old cases, which are no test of the changes, it grew the metal in 19 of the 24 that did (RPBE in 4, and rev-vdW-DF2 in 2 if every adsorbate crowds every other), and wrongly in 3 of the 11 that didn't. It was off by 78 K (16%; +58 K) in 18 lowest reported temperatures of growth, against 47 K for guessing, and by 267 K (50%; +255 K) in 8 of decomposition, or 126 K (24%; +37 K) with graphite, against 86 K. Temperatures outside 50 to 650 °C count as those ends, and without graphite 9 of the 15 precursors didn't decompose below 650 °C. Most of the processes that grew the metal burn the ligands of Ru, Rh or Ir, and none confirms the model's growth from a chloride, or of a silicide or an aluminide. The model also missed our pass mark on published processes for Co, Cu, Ni, Pt, W and four nitrides, with no silicide or aluminide among them. They were listed beforehand, but the model was then changed after runs on closely related cycles, and a few weren't calculated. In rev-vdW-DF2 it grew the metal in 13 of 15 that did (7 if every adsorbate crowds every other, and 4 in RPBE), though two of those were only a Cu precursor's own decomposition. The count stayed at 13 until more of nitrogen's steps were added, which made it 14, but that came after these results had been seen, so the gain is no test. It grew the metal in just 2 of 12 more that had been set aside as poorer tests. It grew a conducting nitride in 2 of 10 that did, and only from 450 °C. Of 28 that gave an oxide, another nitride or nothing, it wrongly grew the conductor in 11 (4 with that crowding), and nothing in 14. With O₂ or O₃ as the only co-reactant, all 12 processes of Co, Cu, Ni and W really gave oxides, but it gave the metal in 7. It was off by a mean 122 K (23% of the absolute temperature; +89 K with its sign) in 11 lowest reported temperatures of growth, most of all on the nitrides, against 79 K for guessing their median. In 11 temperatures of decomposition, many only bounds and none on Cu or Ni, it was off by 264 K (51%; +264 K), or 135 K (26%; +84 K) with graphite, against 66 K. Those figures count as 650 °C the 2 that didn't grow below that, and the 7 that didn't decompose (1 with graphite)."], "members": [{"member": "Ru(C2H5)Cp(CO)2", "note": "No temperature can be given in RPBE. The precursor's carbon has no sink in the model's main runs, so any that stays shuts the face, and limits the growth by assumption. A lack of deposition by the precursor alone, or a window's upper end, is therefore no sign that it's stable. Only bare C atoms and chains become graphite, so any other fragments can jam the face, and delay that by over 100 K. Near or below the simulated amounts of O*, DFT's layers rebuild the face or react, so their saturation is unsure, and a real face may go on reacting.", "r²SCAN+rVV10": 623.0}, {"member": "Ru(C6H6)(chd)", "note": "No temperature can be given in RPBE. The precursor's carbon has no sink in the model's main runs, so any that stays shuts the face, and limits the growth by assumption. A lack of deposition by the precursor alone, or a window's upper end, is therefore no sign that it's stable. Only bare C atoms and chains become graphite, so any other fragments can jam the face, and delay that by over 100 K.", "r²SCAN+rVV10": 348.0}, {"member": "Ru(CH2CHCHCH2)(PhEt)", "note": "With shared crowding, 623 K. As the precursor lands, a ligand already lets go of much of its hold on the metal, so its binding includes that, and its first barriers aren't those of the whole molecule. Whether a search finds such a form is partly chance, and can make similar precursors' binding differ by over 2 eV. The precursor's carbon has no sink in the model's main runs, so any that stays shuts the face, and limits the growth by assumption. A lack of deposition by the precursor alone, or a window's upper end, is therefore no sign that it's stable. In the other limit, if its carbon can also become graphite with no barrier, which may be too easy, the precursor alone first goes on depositing at 400 °C in rev-vdW-DF2. Only bare C atoms and chains become graphite, so any other fragments can jam the face, and delay that by over 100 K.", "rev-vdW-DF2": 673.0, "RPBE": 498.0}, {"member": "Ru(EtCp)(dmpd)", "note": "No temperature can be given in RPBE. The precursor's carbon has no sink in the model's main runs, so any that stays shuts the face, and limits the growth by assumption. A lack of deposition by the precursor alone, or a window's upper end, is therefore no sign that it's stable. Only bare C atoms and chains become graphite, so any other fragments can jam the face, and delay that by over 100 K.", "r²SCAN+rVV10": 623.0}, {"member": "Ru(EtCp)2", "note": "No temperature can be given in RPBE. The precursor's carbon has no sink in the model's main runs, so any that stays shuts the face, and limits the growth by assumption. A lack of deposition by the precursor alone, or a window's upper end, is therefore no sign that it's stable. Only bare C atoms and chains become graphite, so any other fragments can jam the face, and delay that by over 100 K.", "r²SCAN+rVV10": 623.0}, {"member": "Ru(Me-amd)2(CO)2", "note": "No temperature can be given in RPBE. With shared crowding, 423 K. As the precursor lands, a ligand already lets go of much of its hold on the metal, so its binding includes that, and its first barriers aren't those of the whole molecule. Whether a search finds such a form is partly chance, and can make similar precursors' binding differ by over 2 eV. The precursor's carbon has no sink in the model's main runs, so any that stays shuts the face, and limits the growth by assumption. A lack of deposition by the precursor alone, or a window's upper end, is therefore no sign that it's stable. In the other limit, if its carbon can also become graphite with no barrier, which may be too easy, the precursor alone first goes on depositing at 125 °C in rev-vdW-DF2. Only bare C atoms and chains become graphite, so any other fragments can jam the face, and delay that by over 100 K. Near or below the simulated amounts of O*, DFT's layers rebuild the face or react, so their saturation is unsure, and a real face may go on reacting.", "rev-vdW-DF2": 398.0, "r²SCAN+rVV10": 448.0, "optB88-vdW": 398.0}, {"member": "Ru(PhEt)(chd)", "note": "No temperature can be given in RPBE. The precursor's carbon has no sink in the model's main runs, so any that stays shuts the face, and limits the growth by assumption. A lack of deposition by the precursor alone, or a window's upper end, is therefore no sign that it's stable. Only bare C atoms and chains become graphite, so any other fragments can jam the face, and delay that by over 100 K.", "rev-vdW-DF2": 623.0, "r²SCAN+rVV10": 673.0}, {"member": "Ru(acac)2(CO)2", "note": "No temperature can be given in RPBE. With shared crowding, 398 K. As the precursor lands, a ligand already lets go of much of its hold on the metal, so its binding includes that, and its first barriers aren't those of the whole molecule. Whether a search finds such a form is partly chance, and can make similar precursors' binding differ by over 2 eV. The precursor's carbon has no sink in the model's main runs, so any that stays shuts the face, and limits the growth by assumption. A lack of deposition by the precursor alone, or a window's upper end, is therefore no sign that it's stable. In the other limit, if its carbon can also become graphite with no barrier, which may be too easy, the precursor alone first goes on depositing at 150 °C in rev-vdW-DF2. Only bare C atoms and chains become graphite, so any other fragments can jam the face, and delay that by over 100 K. Near or below the simulated amounts of O*, DFT's layers rebuild the face or react, so their saturation is unsure, and a real face may go on reacting.", "rev-vdW-DF2": 423.0, "r²SCAN+rVV10": 448.0, "optB88-vdW": 423.0}, {"member": "Ru(acac)3", "note": "No temperature can be given in RPBE. As the precursor lands, a ligand already lets go of much of its hold on the metal, so its binding includes that, and its first barriers aren't those of the whole molecule. Whether a search finds such a form is partly chance, and can make similar precursors' binding differ by over 2 eV. The precursor's carbon has no sink in the model's main runs, so any that stays shuts the face, and limits the growth by assumption. A lack of deposition by the precursor alone, or a window's upper end, is therefore no sign that it's stable. In the other limit, if its carbon can also become graphite with no barrier, which may be too easy, the precursor alone first goes on depositing at 175 °C in rev-vdW-DF2. Only bare C atoms and chains become graphite, so any other fragments can jam the face, and delay that by over 100 K. Near or below the simulated amounts of O*, DFT's layers rebuild the face or react, so their saturation is unsure, and a real face may go on reacting.", "rev-vdW-DF2": 448.0, "r²SCAN+rVV10": 473.0, "optB88-vdW": 448.0}, {"member": "Ru(chd)(CO)3", "note": "Perhaps lower in RPBE. As the precursor lands, a ligand already lets go of much of its hold on the metal, so its binding includes that, and its first barriers aren't those of the whole molecule. Whether a search finds such a form is partly chance, and can make similar precursors' binding differ by over 2 eV. The precursor's carbon has no sink in the model's main runs, so any that stays shuts the face, and limits the growth by assumption. A lack of deposition by the precursor alone, or a window's upper end, is therefore no sign that it's stable. In the other limit, if its carbon can also become graphite with no barrier, which may be too easy, the precursor alone first goes on depositing at 75 °C in rev-vdW-DF2. Only bare C atoms and chains become graphite, so any other fragments can jam the face, and delay that by over 100 K. Near or below the simulated amounts of O*, DFT's layers rebuild the face or react, so their saturation is unsure, and a real face may go on reacting.", "rev-vdW-DF2": 348.0, "r²SCAN+rVV10": 373.0, "optB88-vdW": 348.0}, {"member": "Ru(cymene)(chd)", "note": "No temperature can be given in RPBE. The precursor's carbon has no sink in the model's main runs, so any that stays shuts the face, and limits the growth by assumption. A lack of deposition by the precursor alone, or a window's upper end, is therefore no sign that it's stable. Only bare C atoms and chains become graphite, so any other fragments can jam the face, and delay that by over 100 K.", "r²SCAN+rVV10": 623.0}, {"member": "Ru(dmbd)(CO)3", "note": "As the precursor lands, a ligand already lets go of much of its hold on the metal, so its binding includes that, and its first barriers aren't those of the whole molecule. Whether a search finds such a form is partly chance, and can make similar precursors' binding differ by over 2 eV. The precursor's carbon has no sink in the model's main runs, so any that stays shuts the face, and limits the growth by assumption. A lack of deposition by the precursor alone, or a window's upper end, is therefore no sign that it's stable. Only bare C atoms and chains become graphite, so any other fragments can jam the face, and delay that by over 100 K. Near or below the simulated amounts of O*, DFT's layers rebuild the face or react, so their saturation is unsure, and a real face may go on reacting.", "rev-vdW-DF2": 548.0, "r²SCAN+rVV10": 548.0, "RPBE": 473.0}, {"member": "Ru(dmpd)2", "note": "No temperature can be given in RPBE. With shared crowding, 448 K. The precursor's carbon has no sink in the model's main runs, so any that stays shuts the face, and limits the growth by assumption. A lack of deposition by the precursor alone, or a window's upper end, is therefore no sign that it's stable. In the other limit, if its carbon can also become graphite with no barrier, which may be too easy, the precursor alone first goes on depositing at 125 °C in rev-vdW-DF2. Only bare C atoms and chains become graphite, so any other fragments can jam the face, and delay that by over 100 K.", "rev-vdW-DF2": 398.0, "r²SCAN+rVV10": 423.0, "optB88-vdW": 423.0}, {"member": "Ru(tmm)(CO)3", "note": "With shared crowding, 523 K. The precursor's carbon has no sink in the model's main runs, so any that stays shuts the face, and limits the growth by assumption. A lack of deposition by the precursor alone, or a window's upper end, is therefore no sign that it's stable. Only bare C atoms and chains become graphite, so any other fragments can jam the face, and delay that by over 100 K. Near or below the simulated amounts of O*, DFT's layers rebuild the face or react, so their saturation is unsure, and a real face may go on reacting.", "rev-vdW-DF2": 548.0, "r²SCAN+rVV10": 548.0, "RPBE": 473.0}, {"member": "RuCp2", "note": "No temperature can be given in RPBE. The precursor's carbon has no sink in the model's main runs, so any that stays shuts the face, and limits the growth by assumption. A lack of deposition by the precursor alone, or a window's upper end, is therefore no sign that it's stable. Only bare C atoms and chains become graphite, so any other fragments can jam the face, and delay that by over 100 K.", "r²SCAN+rVV10": 623.0}]}, {"quantity": "the width of the film's window of self-limited growth up to 400 °C, in K (25 for each temperature in it)", "methods_and_checks": ["Our own mean-field simulations of thermal ALD on one face of the film, every 25 °C from 50 to 650 °C, with rate constants from plane-wave DFT: rev-vdW-DF2's structures and vibrations, and each functional's single points. Doses are 10 Pa of the precursor for 2 s and 100 Pa of each co-reactant for 10 s. optB88-vdW is close kin to rev-vdW-DF2, and RPBE has no dispersion, which can give a molecule a false barrier to landing. The model has only the film's own surface and buries free carbon only where a quantity says so, so it can miss the decomposition that ends a real window. It assumes that by-products never return, so that an uphill cycle can run, that a dose of Si or B limits itself, and that just one layer of a compound film can react in a cycle, and mixes freely. It also assumes that H and a co-reactant's own species don't crowd the precursor's, though in DFT's layers they do. Many windows rest on that, so a note gives rev-vdW-DF2's value with shared crowding where it differs. Each cycle has its own list of steps, whose choice can change a carbon-bearing precursor's growth hundreds of times, and decide whether there is any. A full layer can jam, since a step's products need their whole size in it, which can give a false lack of growth. Growth counts as the film's where it's near its composition, the precursor doesn't go on depositing with its residues, and no one foreign solid stays favoured, with over one atom a nm² of its foreign elements on the face, through all the doses (in unlimited growth, the precursor's) of the last cycle, or of most of the last ones where they swing. One usually is after some dose, so a real film may be impure. Growth doesn't count as self-limited where a longer dose of the precursor, or of a co-reactant with Al or Zn, was found to raise the deposit steeply, to several layers. All four functionals put every checked deposition from a halide, a carbonyl or RuO4 too far uphill, by about half of its enthalpy's mean size, so a lack of growth, or etching, may be false even where they agree. This model missed our pass mark against published processes (70% of each outcome right, and temperatures within 50 K, better than guessing their median and 75% in order). So did an earlier version, whose cases guided its changes. It ran at its own doses, on flat faces, and is fitted to no case, but wasn't built blind to any. Growth counted, self-limited or not, at any temperature that the paper tried, unless one foreign solid stayed favoured. The figures are rev-vdW-DF2's. Its new cases are too few for a pass. Of 6 processes that grew the metal, it grew it in 3, but all of those are just old cases with one more dose. In 6 that grew an oxide or a nitride, it grew no metal, but nothing else either. For 7 precursors, its temperatures of decomposition were a mean 219 K from the published ones (42% of the absolute temperature; +162 K with its sign), or 120 K (23%; +40 K) if their carbon can become graphite, against 85 K for guessing their median. Many of the published ones are only upper bounds, and one is disputed. On the old cases, which are no test of the changes, it grew the metal in 19 of the 24 that did (RPBE in 4, and rev-vdW-DF2 in 2 if every adsorbate crowds every other), and wrongly in 3 of the 11 that didn't. It was off by 78 K (16%; +58 K) in 18 lowest reported temperatures of growth, against 47 K for guessing, and by 267 K (50%; +255 K) in 8 of decomposition, or 126 K (24%; +37 K) with graphite, against 86 K. Temperatures outside 50 to 650 °C count as those ends, and without graphite 9 of the 15 precursors didn't decompose below 650 °C. Most of the processes that grew the metal burn the ligands of Ru, Rh or Ir, and none confirms the model's growth from a chloride, or of a silicide or an aluminide. The model also missed our pass mark on published processes for Co, Cu, Ni, Pt, W and four nitrides, with no silicide or aluminide among them. They were listed beforehand, but the model was then changed after runs on closely related cycles, and a few weren't calculated. In rev-vdW-DF2 it grew the metal in 13 of 15 that did (7 if every adsorbate crowds every other, and 4 in RPBE), though two of those were only a Cu precursor's own decomposition. The count stayed at 13 until more of nitrogen's steps were added, which made it 14, but that came after these results had been seen, so the gain is no test. It grew the metal in just 2 of 12 more that had been set aside as poorer tests. It grew a conducting nitride in 2 of 10 that did, and only from 450 °C. Of 28 that gave an oxide, another nitride or nothing, it wrongly grew the conductor in 11 (4 with that crowding), and nothing in 14. With O₂ or O₃ as the only co-reactant, all 12 processes of Co, Cu, Ni and W really gave oxides, but it gave the metal in 7. It was off by a mean 122 K (23% of the absolute temperature; +89 K with its sign) in 11 lowest reported temperatures of growth, most of all on the nitrides, against 79 K for guessing their median. In 11 temperatures of decomposition, many only bounds and none on Cu or Ni, it was off by 264 K (51%; +264 K), or 135 K (26%; +84 K) with graphite, against 66 K. Those figures count as 650 °C the 2 that didn't grow below that, and the 7 that didn't decompose (1 with graphite)."], "members": [{"member": "Ru(C2H5)Cp(CO)2", "note": "With shared crowding, 0 K. The precursor's own deposition leaves 150 K of rev-vdW-DF2's window if its carbon can also become graphite with no barrier. The model keeps such atoms on top, for another dose to remove, so a real film may be less pure, or that solid. The precursor's carbon has no sink in the model's main runs, so any that stays shuts the face, and limits the growth by assumption. A lack of deposition by the precursor alone, or a window's upper end, is therefore no sign that it's stable. Only bare C atoms and chains become graphite, so any other fragments can jam the face, and delay that by over 100 K. RuO3 leaves as fast as its vapour pressure in the model allows at 650 °C in r²SCAN+rVV10. That rate is an upper bound, and the pressure can be several powers of ten off, so any etching, onset or end of growth there is unsure. Near or below the simulated amounts of O*, DFT's layers rebuild the face or react, so their saturation is unsure, and a real face may go on reacting.", "r²SCAN+rVV10": 250.0, "optB88-vdW": 250.0, "RPBE": 225.0}, {"member": "Ru(C6H6)(chd)", "note": "With shared crowding, 0 K. The precursor's own deposition leaves 125 K of rev-vdW-DF2's window if its carbon can also become graphite with no barrier. The model keeps such atoms on top, for another dose to remove, so a real film may be less pure, or that solid. The precursor's carbon has no sink in the model's main runs, so any that stays shuts the face, and limits the growth by assumption. A lack of deposition by the precursor alone, or a window's upper end, is therefore no sign that it's stable. Only bare C atoms and chains become graphite, so any other fragments can jam the face, and delay that by over 100 K. RuO3 leaves as fast as its vapour pressure in the model allows at 650 °C in r²SCAN+rVV10. That rate is an upper bound, and the pressure can be several powers of ten off, so any etching, onset or end of growth there is unsure. Only thresholds tell the two apart, so it may still rise in step with the dose. Near or below the simulated amounts of O*, DFT's layers rebuild the face or react, so their saturation is unsure, and a real face may go on reacting.", "r²SCAN+rVV10": 200.0, "optB88-vdW": 275.0, "RPBE": 0.0}, {"member": "Ru(CH2CHCHCH2)(PhEt)", "note": "With shared crowding, 175 K. The model keeps such atoms on top, for another dose to remove, so a real film may be less pure, or that solid. As the precursor lands, a ligand already lets go of much of its hold on the metal, so its binding includes that, and its first barriers aren't those of the whole molecule. Whether a search finds such a form is partly chance, and can make similar precursors' binding differ by over 2 eV. The precursor's carbon has no sink in the model's main runs, so any that stays shuts the face, and limits the growth by assumption. A lack of deposition by the precursor alone, or a window's upper end, is therefore no sign that it's stable. In the other limit, if its carbon can also become graphite with no barrier, which may be too easy, the precursor alone first goes on depositing at 400 °C in rev-vdW-DF2. Only bare C atoms and chains become graphite, so any other fragments can jam the face, and delay that by over 100 K. RuO3 leaves as fast as its vapour pressure in the model allows at 650 °C in r²SCAN+rVV10. That rate is an upper bound, and the pressure can be several powers of ten off, so any etching, onset or end of growth there is unsure. At 50 to 75 °C in rev-vdW-DF2; 75 and 125 to 175 °C in RPBE the cycles don't settle, but swing, and their mean is given. Such swings need the model's uniform layer, and may not be real. Near or below the simulated amounts of O*, DFT's layers rebuild the face or react, so their saturation is unsure, and a real face may go on reacting.", "r²SCAN+rVV10": 300.0, "optB88-vdW": 375.0}, {"member": "Ru(EtCp)(dmpd)", "note": "With shared crowding, 100 K. The precursor's own deposition leaves 125 K of rev-vdW-DF2's window if its carbon can also become graphite with no barrier. The model keeps such atoms on top, for another dose to remove, so a real film may be less pure, or that solid. The precursor's carbon has no sink in the model's main runs, so any that stays shuts the face, and limits the growth by assumption. A lack of deposition by the precursor alone, or a window's upper end, is therefore no sign that it's stable. Only bare C atoms and chains become graphite, so any other fragments can jam the face, and delay that by over 100 K. RuO3 leaves as fast as its vapour pressure in the model allows at 650 °C in r²SCAN+rVV10. That rate is an upper bound, and the pressure can be several powers of ten off, so any etching, onset or end of growth there is unsure. Near or below the simulated amounts of O*, DFT's layers rebuild the face or react, so their saturation is unsure, and a real face may go on reacting.", "r²SCAN+rVV10": 225.0, "optB88-vdW": 225.0, "RPBE": 0.0}, {"member": "Ru(EtCp)2", "note": "With shared crowding, 100 K. The precursor's own deposition leaves 150 K of rev-vdW-DF2's window if its carbon can also become graphite with no barrier. The model keeps such atoms on top, for another dose to remove, so a real film may be less pure, or that solid. The precursor's carbon has no sink in the model's main runs, so any that stays shuts the face, and limits the growth by assumption. A lack of deposition by the precursor alone, or a window's upper end, is therefore no sign that it's stable. Only bare C atoms and chains become graphite, so any other fragments can jam the face, and delay that by over 100 K. RuO3 leaves as fast as its vapour pressure in the model allows at 650 °C in r²SCAN+rVV10. That rate is an upper bound, and the pressure can be several powers of ten off, so any etching, onset or end of growth there is unsure. Near or below the simulated amounts of O*, DFT's layers rebuild the face or react, so their saturation is unsure, and a real face may go on reacting.", "r²SCAN+rVV10": 225.0, "optB88-vdW": 225.0, "RPBE": 0.0}, {"member": "Ru(Me-amd)2(CO)2", "note": "With shared crowding, 175 K. The precursor's own deposition leaves 0 K of rev-vdW-DF2's window if its carbon can also become graphite with no barrier. The model keeps such atoms on top, for another dose to remove, so a real film may be less pure, or that solid. As the precursor lands, a ligand already lets go of much of its hold on the metal, so its binding includes that, and its first barriers aren't those of the whole molecule. Whether a search finds such a form is partly chance, and can make similar precursors' binding differ by over 2 eV. The precursor's carbon has no sink in the model's main runs, so any that stays shuts the face, and limits the growth by assumption. A lack of deposition by the precursor alone, or a window's upper end, is therefore no sign that it's stable. In the other limit, if its carbon can also become graphite with no barrier, which may be too easy, the precursor alone first goes on depositing at 125 °C in rev-vdW-DF2. Only bare C atoms and chains become graphite, so any other fragments can jam the face, and delay that by over 100 K. RuO3 leaves as fast as its vapour pressure in the model allows at 650 °C in r²SCAN+rVV10. That rate is an upper bound, and the pressure can be several powers of ten off, so any etching, onset or end of growth there is unsure. Near or below the simulated amounts of O*, DFT's layers rebuild the face or react, so their saturation is unsure, and a real face may go on reacting.", "r²SCAN+rVV10": 275.0, "RPBE": 0.0}, {"member": "Ru(PhEt)(chd)", "note": "With shared crowding, 0 K. The model keeps such atoms on top, for another dose to remove, so a real film may be less pure, or that solid. The precursor's carbon has no sink in the model's main runs, so any that stays shuts the face, and limits the growth by assumption. A lack of deposition by the precursor alone, or a window's upper end, is therefore no sign that it's stable. Only bare C atoms and chains become graphite, so any other fragments can jam the face, and delay that by over 100 K. RuO3 leaves as fast as its vapour pressure in the model allows at 650 °C in r²SCAN+rVV10. That rate is an upper bound, and the pressure can be several powers of ten off, so any etching, onset or end of growth there is unsure. Growth counts as self-limited at 75 to 150 and 400 to 475 °C in optB88-vdW, but may not be saturated, since at up to 100 K less the deposit rises steeply with a longer dose. Near or below the simulated amounts of O*, DFT's layers rebuild the face or react, so their saturation is unsure, and a real face may go on reacting.", "r²SCAN+rVV10": 275.0, "RPBE": 0.0}, {"member": "Ru(acac)2(CO)2", "note": "With shared crowding, 50 K. The precursor's own deposition leaves 100 K of rev-vdW-DF2's window if its carbon can also become graphite with no barrier. The model keeps such atoms on top, for another dose to remove, so a real film may be less pure, or that solid. As the precursor lands, a ligand already lets go of much of its hold on the metal, so its binding includes that, and its first barriers aren't those of the whole molecule. Whether a search finds such a form is partly chance, and can make similar precursors' binding differ by over 2 eV. The precursor's carbon has no sink in the model's main runs, so any that stays shuts the face, and limits the growth by assumption. A lack of deposition by the precursor alone, or a window's upper end, is therefore no sign that it's stable. In the other limit, if its carbon can also become graphite with no barrier, which may be too easy, the precursor alone first goes on depositing at 150 °C in rev-vdW-DF2. Only bare C atoms and chains become graphite, so any other fragments can jam the face, and delay that by over 100 K. RuO3 leaves as fast as its vapour pressure in the model allows at 650 °C in r²SCAN+rVV10. That rate is an upper bound, and the pressure can be several powers of ten off, so any etching, onset or end of growth there is unsure. Near or below the simulated amounts of O*, DFT's layers rebuild the face or react, so their saturation is unsure, and a real face may go on reacting.", "optB88-vdW": 375.0, "RPBE": 0.0}, {"member": "Ru(acac)3", "note": "With shared crowding, 50 K. The precursor's own deposition leaves 25 K of rev-vdW-DF2's window if its carbon can also become graphite with no barrier. The model keeps such atoms on top, for another dose to remove, so a real film may be less pure, or that solid. As the precursor lands, a ligand already lets go of much of its hold on the metal, so its binding includes that, and its first barriers aren't those of the whole molecule. Whether a search finds such a form is partly chance, and can make similar precursors' binding differ by over 2 eV. The precursor's carbon has no sink in the model's main runs, so any that stays shuts the face, and limits the growth by assumption. A lack of deposition by the precursor alone, or a window's upper end, is therefore no sign that it's stable. In the other limit, if its carbon can also become graphite with no barrier, which may be too easy, the precursor alone first goes on depositing at 175 °C in rev-vdW-DF2. Only bare C atoms and chains become graphite, so any other fragments can jam the face, and delay that by over 100 K. RuO3 leaves as fast as its vapour pressure in the model allows at 650 °C in r²SCAN+rVV10. That rate is an upper bound, and the pressure can be several powers of ten off, so any etching, onset or end of growth there is unsure. Near or below the simulated amounts of O*, DFT's layers rebuild the face or react, so their saturation is unsure, and a real face may go on reacting.", "r²SCAN+rVV10": 250.0, "optB88-vdW": 275.0}, {"member": "Ru(chd)(CO)3", "note": "With shared crowding, 0 K. At 75 °C rev-vdW-DF2 favours solid RuO2 after O3, by 0.89 eV an atom. The model keeps such atoms on top, for another dose to remove, so a real film may be less pure, or that solid. As the precursor lands, a ligand already lets go of much of its hold on the metal, so its binding includes that, and its first barriers aren't those of the whole molecule. Whether a search finds such a form is partly chance, and can make similar precursors' binding differ by over 2 eV. The precursor's carbon has no sink in the model's main runs, so any that stays shuts the face, and limits the growth by assumption. A lack of deposition by the precursor alone, or a window's upper end, is therefore no sign that it's stable. In the other limit, if its carbon can also become graphite with no barrier, which may be too easy, the precursor alone first goes on depositing at 75 °C in rev-vdW-DF2. Only bare C atoms and chains become graphite, so any other fragments can jam the face, and delay that by over 100 K. RuO3 leaves as fast as its vapour pressure in the model allows at 650 °C in r²SCAN+rVV10. That rate is an upper bound, and the pressure can be several powers of ten off, so any etching, onset or end of growth there is unsure. Near or below the simulated amounts of O*, DFT's layers rebuild the face or react, so their saturation is unsure, and a real face may go on reacting.", "RPBE": 25.0}, {"member": "Ru(cymene)(chd)", "note": "With shared crowding, 25 K. The model keeps such atoms on top, for another dose to remove, so a real film may be less pure, or that solid. The precursor's carbon has no sink in the model's main runs, so any that stays shuts the face, and limits the growth by assumption. A lack of deposition by the precursor alone, or a window's upper end, is therefore no sign that it's stable. Only bare C atoms and chains become graphite, so any other fragments can jam the face, and delay that by over 100 K. RuO3 leaves as fast as its vapour pressure in the model allows at 650 °C in r²SCAN+rVV10. That rate is an upper bound, and the pressure can be several powers of ten off, so any etching, onset or end of growth there is unsure. Such swings need the model's uniform layer, and may not be real. Near or below the simulated amounts of O*, DFT's layers rebuild the face or react, so their saturation is unsure, and a real face may go on reacting.", "r²SCAN+rVV10": 225.0, "optB88-vdW": 300.0, "RPBE": 0.0}, {"member": "Ru(dmbd)(CO)3", "note": "With shared crowding, 50 K. The model keeps such atoms on top, for another dose to remove, so a real film may be less pure, or that solid. As the precursor lands, a ligand already lets go of much of its hold on the metal, so its binding includes that, and its first barriers aren't those of the whole molecule. Whether a search finds such a form is partly chance, and can make similar precursors' binding differ by over 2 eV. The precursor's carbon has no sink in the model's main runs, so any that stays shuts the face, and limits the growth by assumption. A lack of deposition by the precursor alone, or a window's upper end, is therefore no sign that it's stable. Only bare C atoms and chains become graphite, so any other fragments can jam the face, and delay that by over 100 K. RuO3 leaves as fast as its vapour pressure in the model allows at 650 °C in r²SCAN+rVV10. That rate is an upper bound, and the pressure can be several powers of ten off, so any etching, onset or end of growth there is unsure. Such swings need the model's uniform layer, and may not be real. Near or below the simulated amounts of O*, DFT's layers rebuild the face or react, so their saturation is unsure, and a real face may go on reacting."}, {"member": "Ru(dmpd)2", "note": "With shared crowding, 175 K. The precursor's own deposition leaves 50 K of rev-vdW-DF2's window if its carbon can also become graphite with no barrier. The model keeps such atoms on top, for another dose to remove, so a real film may be less pure, or that solid. The precursor's carbon has no sink in the model's main runs, so any that stays shuts the face, and limits the growth by assumption. A lack of deposition by the precursor alone, or a window's upper end, is therefore no sign that it's stable. In the other limit, if its carbon can also become graphite with no barrier, which may be too easy, the precursor alone first goes on depositing at 125 °C in rev-vdW-DF2. Only bare C atoms and chains become graphite, so any other fragments can jam the face, and delay that by over 100 K. RuO3 leaves as fast as its vapour pressure in the model allows at 650 °C in r²SCAN+rVV10. That rate is an upper bound, and the pressure can be several powers of ten off, so any etching, onset or end of growth there is unsure. At 75 °C in rev-vdW-DF2; 100 °C in r²SCAN+rVV10; 100 °C in optB88-vdW the cycles don't settle, but swing, and their mean is given. Such swings need the model's uniform layer, and may not be real. Near or below the simulated amounts of O*, DFT's layers rebuild the face or react, so their saturation is unsure, and a real face may go on reacting.", "RPBE": 0.0}, {"member": "Ru(tmm)(CO)3", "note": "With shared crowding, 50 K. The model keeps such atoms on top, for another dose to remove, so a real film may be less pure, or that solid. The precursor's carbon has no sink in the model's main runs, so any that stays shuts the face, and limits the growth by assumption. A lack of deposition by the precursor alone, or a window's upper end, is therefore no sign that it's stable. Only bare C atoms and chains become graphite, so any other fragments can jam the face, and delay that by over 100 K. RuO3 leaves as fast as its vapour pressure in the model allows at 650 °C in r²SCAN+rVV10. That rate is an upper bound, and the pressure can be several powers of ten off, so any etching, onset or end of growth there is unsure. Near or below the simulated amounts of O*, DFT's layers rebuild the face or react, so their saturation is unsure, and a real face may go on reacting.", "r²SCAN+rVV10": 375.0}, {"member": "RuCp2", "note": "With shared crowding, 0 K. The precursor's own deposition leaves 100 K of rev-vdW-DF2's window if its carbon can also become graphite with no barrier. The model keeps such atoms on top, for another dose to remove, so a real film may be less pure, or that solid. The precursor's carbon has no sink in the model's main runs, so any that stays shuts the face, and limits the growth by assumption. A lack of deposition by the precursor alone, or a window's upper end, is therefore no sign that it's stable. Only bare C atoms and chains become graphite, so any other fragments can jam the face, and delay that by over 100 K. RuO3 leaves as fast as its vapour pressure in the model allows at 650 °C in r²SCAN+rVV10. That rate is an upper bound, and the pressure can be several powers of ten off, so any etching, onset or end of growth there is unsure.", "r²SCAN+rVV10": 200.0, "optB88-vdW": 175.0, "RPBE": 0.0}]}]}